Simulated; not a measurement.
{"material": "amorphous Si₈₄Al₁₁Ti₅ oxide", "family": "silicate, aluminate and oxynitride glasses", "design": {"Al": 11, "Mg": 0, "Sr": 0, "La": 0, "Y": 0, "Sc": 0, "Ta": 0, "Ti": 5, "nitrogen": 0}, "nominal_atomic_percent": {"Si": 28.52, "Al": 3.73, "Ti": 1.7, "O": 66.04}, "method": "One small cell of this glass, which a learned potential quenched from the melt. r²SCAN in the DFT code relaxed the atoms without spin, in a cell whose volume the potential had set, and HSE06 was run on the result. A gap lies between a cell's highest filled and lowest empty levels at Γ, so tail and defect states count. The formation energy is from the elements' crystals and O₂ and N₂ molecules, with no correction. The quench is many orders of magnitude faster than any real melt's, and the glass has no hydrogen or pores, so a deposited film may be denser or lighter. This composition may crystallise or unmix when it is really melted.", "check_against_measurements": "None of these values has been checked against measurements.", "atoms_in_the_cell": {"Al": 4, "O": 54, "Si": 23, "Ti": 1}, "shows_crystalline_order": false, "formation_energy_ev_per_atom": -2.908, "r2scan_gap_ev": 3.772, "hse06_gap_ev": 5.134, "relaxation": {"converged": true, "steps": 5, "energy_change_ev": -0.102, "largest_force_left_ev_per_angstrom": 0.074}, "structure_from_the_learned_potential": {"cubic_cell_side_angstrom": 10.699, "positions_angstrom": {"Al": [[3.102, 1.857, 1.878], [5.574, 7.374, 2.571], [4.775, 8.51, 5.205], [6.489, 6.955, 10.093]], "O": [[2.543, 6.983, 8.429], [3.209, 9.373, 0.527], [8.046, 0.094, 0.434], [9.423, 7.901, 2.41], [0.232, 3.841, 3.288], [6.114, 3.845, 10.058], [7.175, 0.136, 8.644], [7.753, 8.782, 4.211], [4.768, 0.369, 7.41], [9.025, 8.764, 6.439], [4.609, 7.337, 3.938], [0.027, 1.557, 9.846], [0.74, 7.662, 6.563], [7.397, 4.434, 7.598], [0.005, 0.694, 7.452], [5.503, 8.853, 1.747], [6.219, 8.242, 6.222], [2.355, 0.86, 8.348], [3.466, 2.613, 6.656], [4.006, 2.994, 0.931], [5.362, 1.998, 4.05], [7.211, 6.516, 3.203], [6.99, 0.501, 2.795], [0.146, 8.996, 4.338], [6.463, 2.183, 7.054], [5.024, 10.08, 4.443], [3.588, 4.768, 9.731], [2.409, 2.376, 3.373], [5.11, 6.749, 9.062], [3.331, 8.425, 6.231], [6.175, 4.133, 2.7], [9.462, 6.83, 4.803], [8.551, 4.918, 1.695], [7.752, 5.83, 9.753], [0.999, 9.931, 9.811], [8.883, 2.19, 1.85], [9.55, 10.549, 2.63], [1.957, 0.878, 1.021], [7.085, 8.557, 10.066], [7.195, 10.642, 6.072], [5.468, 10.606, 10.541], [0.644, 2.313, 5.455], [0.908, 9.205, 1.716], [4.726, 4.299, 4.956], [6.076, 6.283, 1.132], [2.154, 4.346, 5.164], [0.063, 3.907, 0.158], [3.774, 5.237, 7.144], [4.402, 0.499, 2.17], [8.977, 2.501, 6.48], [4.319, 2.317, 9.115], [7.242, 3.68, 5.014], [0.171, 3.312, 8.023], [8.639, 3.266, 9.54]], "Si": [[3.721, 1.545, 7.858], [6.98, 10.141, 10.094], [10.393, 9.197, 2.759], [5.869, 3.51, 4.174], [7.05, 5.288, 2.041], [7.558, 3.227, 6.536], [10.254, 3.077, 9.547], [7.454, 4.353, 9.238], [1.375, 3.191, 4.282], [6.388, 0.597, 7.318], [3.828, 5.924, 8.628], [10.222, 8.097, 5.561], [10.508, 2.209, 6.815], [2.246, 7.703, 7.05], [1.721, 10.056, 0.596], [3.526, 4.106, 6.007], [8.485, 7.448, 3.646], [8.341, 0.652, 1.918], [4.505, 3.478, 10.195], [4.617, 9.954, 1.027], [7.519, 9.077, 5.824], [5.524, 0.517, 3.471], [0.846, 0.558, 8.859]], "Ti": [[9.902, 3.676, 1.785]]}}, "structure_relaxed_by_dft": {"cubic_cell_side_angstrom": 10.699, "positions_angstrom": {"Al": [[3.107, 1.87, 1.875], [5.57, 7.389, 2.585], [4.809, 8.48, 5.227], [6.489, 6.958, 10.065]], "O": [[2.511, 6.944, 8.429], [3.203, 9.372, 0.536], [8.047, 0.088, 0.413], [9.409, 7.925, 2.402], [0.219, 3.811, 3.265], [6.115, 3.865, 10.042], [7.142, 0.136, 8.64], [7.769, 8.778, 4.239], [4.754, 0.376, 7.371], [9.039, 8.777, 6.453], [4.654, 7.301, 3.977], [0.007, 1.532, 9.859], [0.733, 7.65, 6.553], [7.423, 4.441, 7.606], [0.009, 0.685, 7.453], [5.498, 8.862, 1.759], [6.233, 8.262, 6.271], [2.347, 0.896, 8.354], [3.456, 2.642, 6.662], [4.032, 2.996, 0.933], [5.367, 1.995, 4.06], [7.23, 6.533, 3.199], [6.981, 0.489, 2.779], [0.119, 9.014, 4.331], [6.452, 2.195, 7.061], [5.053, 10.058, 4.453], [3.579, 4.728, 9.706], [2.416, 2.396, 3.373], [5.094, 6.737, 9.051], [3.322, 8.368, 6.224], [6.181, 4.152, 2.72], [9.477, 6.84, 4.8], [8.543, 4.927, 1.66], [7.762, 5.838, 9.754], [1.023, 9.93, 9.796], [8.876, 2.182, 1.826], [9.54, 10.563, 2.62], [1.963, 0.896, 1.003], [7.06, 8.567, 10.057], [7.213, 10.657, 6.082], [5.454, 10.627, 10.558], [0.654, 2.317, 5.454], [0.904, 9.225, 1.71], [4.719, 4.305, 4.945], [6.068, 6.288, 1.14], [2.137, 4.37, 5.154], [0.077, 3.858, 0.192], [3.769, 5.261, 7.116], [4.377, 0.492, 2.19], [8.981, 2.485, 6.487], [4.352, 2.292, 9.111], [7.248, 3.682, 5.028], [0.183, 3.284, 8.043], [8.651, 3.272, 9.553]], "Si": [[3.723, 1.558, 7.846], [6.95, 10.149, 10.09], [10.383, 9.208, 2.746], [5.876, 3.514, 4.187], [7.056, 5.304, 2.042], [7.568, 3.232, 6.55], [10.259, 3.056, 9.562], [7.472, 4.362, 9.244], [1.369, 3.204, 4.277], [6.372, 0.609, 7.307], [3.823, 5.899, 8.624], [10.215, 8.11, 5.558], [10.518, 2.199, 6.825], [2.239, 7.636, 7.034], [1.727, 10.069, 0.587], [3.513, 4.118, 5.991], [8.498, 7.46, 3.651], [8.327, 0.645, 1.895], [4.524, 3.467, 10.187], [4.61, 9.958, 1.042], [7.529, 9.089, 5.847], [5.518, 0.503, 3.474], [0.847, 0.564, 8.863]], "Ti": [[9.878, 3.665, 1.779]]}}, "run_times": ["a learned potential's quench at 7 K/ps in LAMMPS, 4 melts to a run, 4 runs (398 to 400 atoms): 2,956 to 3,188 s each on 4 vCPUs (AMD EPYC).", "a learned potential's quench of 6 small cells in LAMMPS (82 atoms): 174 s on 4 vCPUs (AMD EPYC).", "r²SCAN relaxation, 6 runs (80 to 82 atoms): 18 to 42 s each on 16 vCPUs (AMD EPYC, Intel Xeon).", "r²SCAN single point, 6 runs (80 to 82 atoms): 6 to 23 s each on 16 vCPUs (AMD EPYC, Intel Xeon).", "HSE06 single point, 6 runs (80 to 82 atoms): 18 to 24 s each on 16 vCPUs (AMD EPYC, Intel Xeon)."]}